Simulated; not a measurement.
{"film": "amorphous In–Ga–Zn oxide (In:Ga:Zn = 1:3:2)", "defect": "two H in an oxygen vacancy", "series": "Pairs of H in oxygen vacancies in amorphous In–Ga–Zn oxide (In:Ga:Zn = 1:3:2), from site to site", "method": "Plane-wave PAW DFT in our DFT code, at the one k-point (¼, ¼, ¼) and at the film's own fixed lattice. r²SCAN found the structures, with the middle of a smooth cutoff at 330 eV in the searches and then at 540 eV. HSE06, DD-PBE0 and HISS are single points at those structures, at 510 eV. DD-PBE0 has 1/ε∞ = 0.294 of exact exchange, by the film's calculated ε∞, and HISS is a double range-separated hybrid. An even number of electrons was relaxed without spin, and then tested for a lower magnetic state in r²SCAN, but in the hybrids only at saddles with a narrow gap. \"HSE06, relaxed\" is no single point, but has each structure converged again in HSE06. At each charge DFT relaxed starting structures about the site, and for a full shell that stayed there a learned potential proposed more. The lowest form at the site was taken, which needn't be the lowest in the cell. Where hops were searched, it then settled, step by step, into any lower minimum that it reaches with its electrons kept, either over less than 0.2 eV or, if that minimum is no hop away, by a way no higher than its lowest hop. Values are for the settled form unless they say otherwise. At charge 0 only forms with both H on metals were searched, and others may lie lower. At +2, which was searched less widely, the pair is H₂, or one H on metal with a hydroxyl near it. A hop moves an O or H by over 1.5 Å to another site, or changes what an H is bonded to. It keeps any trapped electrons at every minimum and saddle on its way, and in r²SCAN has a barrier back of at least 0.15 eV. Its barrier is r²SCAN's highest saddle over the start, with no zero-point energy or correction for images. Where it has several, those within 0.1 eV of that one were tested too, and some lower ones, as where its prefactor is large. Its rate adds the waiting time over any of them that lengthens the wait by a quarter or more in some method. An untested one may still be the slowest. A rate is along that one way, and counts no time in any minimum but the start. A hop's end may fall further. A single hop may be undone, so these aren't the activation energies of diffusion. Climbing-image nudged elastic bands (NEBs) ran towards the likeliest neighbouring minima. A saddle was sought at each hump, and any that converged was relaxed down both sides, until saddles, or NEBs with no hump, joined the two ends, or a few rounds had run. The lowest hops found are given, with each sort of end in turn. Rates are from harmonic transition-state theory with quantum modes and no thermal expansion, times Skodje and Truhlar's tunnelling factor for a parabolic barrier. A prefactor is one saddle's rate divided by exp(−barrier/kT), so it includes the zero-point energy, which the barrier leaves out. Every method's rate has r²SCAN's prefactor, in which any other mode within 15 cm⁻¹ of zero counts as 15. The modes are the whole cell's, at the lower cutoff. Structures and charges are r²SCAN's. In, Ga and Zn count as bonded to O within 2.65, 2.35 and 2.5 Å, and to H within 2.45, 2.2 and 2.25. A bond to O is broken or made if it passes that by 0.15 Å on both sides. Coordinates are in Å from the O, the vacant site, the H or the middle of two H.", "film's_making": "The film is modelled by 8 cubic, periodic and stoichiometric cells of 168 atoms, with no surface and no hydrogen of their own. A learned potential cooled each from a melt, at 10 K/ps from 1,900 to 700 K, at no pressure. r²SCAN relaxed the cells to zero pressure, though a cube keeps a shear stress of about 1 GPa, and aged them: it put a vacancy (neutral, and +2) or a proton at each O, or a hydride beside each metal atom, relaxed, undid that and relaxed again, and kept any form that was over 0.04 eV lower with no O–O or metal–metal bond. A wider search can still find lower ones. A sputtered or ALD film isn't made so, and its structure may differ.", "known_errors": "At 34 sites r²SCAN's search was repeated with twice the effort and another seed. Of their 50 lowest barriers, 37 stayed within 0.05 eV. The rest moved by a median of 24%, and three several-fold, mostly as the defect began in another form. At the full cutoff and with opposite finite differences, 12 hops' r²SCAN prefactors moved by 0.08 of a decade (root mean square; 20%), but the harmonic approximation itself wasn't tested. Converged again in cells eight times as large, in r²SCAN at the lower cutoff, 61 barriers moved by 0.10 eV (root mean square; 12% of their mean), and most where the defect rearranges the film widely. Nine more had saddles whose filled level lay over r²SCAN's conduction edge or within 0.3 eV of it, and at least four of those ionised. Even with their electrons kept at the defect, the nine fell by 25% on average (17% in HSE06 at those structures), and two by over 75%. At the same structures, 31 r²SCAN barriers differed in VASP by 0.05 eV (root mean square; 6%). Against the RPA at the same structures, 36 barriers of defects with H were on average 12% lower in r²SCAN, and 7 to 8% in HSE06 and DD-PBE0, while HISS's scattered by 12%. For 24 of bare vacancies, the root mean square difference was 5% in HSE06 and DD-PBE0, 10% in r²SCAN and 14% in HISS.", "lab_check": "We found no measured barrier or rate that is known to be this defect's, so these values are unchecked. Models of films' anneals and transistors' drift that were built on like calculations have missed their tests against measurements.", "cell": {"atoms": "In12 Ga36 Zn24 O96", "side_Å": 12.84, "film's_density_g/cm³": 5.48}, "site": "cell 8, site 108 (GaZn3), an O that was chosen at random, apart from its cell's others", "charges": [{"charge": "0", "start": {"vacant_O_site_in_the_perfect_film": {"its_metals_(and_how_many_O_each_has)": "Ga at 1.89 Å (5 O), Zn at 1.99 Å (4 O), Zn at 1.99 Å (4 O), Zn at 2.00 Å (4 O)", "Bader_charge_e": -1.31, "electron's_potential_energy_over_the_mean_at_O_eV": 0.15}, "hydrogen_is": "two H on metals", "hydrogen": [{"nearest_O_Å": 2.377, "its_metals": "Zn at 1.61 Å (3 O), Ga at 1.79 Å (4 O)", "other_H_Å": 2.689, "Bader_charge_e": -0.44}, {"nearest_O_Å": 2.705, "its_metals": "Zn at 1.72 Å (3 O), Zn at 1.75 Å (3 O)", "other_H_Å": 2.689, "Bader_charge_e": -0.47}]}, "search": "61 relaxations at neighbouring places, 36 NEBs and 33 saddles", "hops": [{"hop": "H moves among the metals", "saddles_on_the_way": 3, "at_the_highest": "a rearrangement on the way", "H_moves_Å": [3.15, 0.16], "film's_change": {"furthest_move": "O by 1.37 Å", "move_over_0.5_Å": "2 O, 1 Ga and 1 Zn", "bonds_broken": "1 Ga–O and 2 Zn–O", "bonds_made": "1 Ga–O and 1 Zn–O"}, "saddle": {"its_unstable_mode_moves_most": "H", "hydrogen": [{"nearest_O_Å": 2.411, "its_metals": "Zn at 1.71 Å (3 O), Ga at 2.15 Å (5 O)", "other_H_Å": 4.834, "Bader_charge_e": -0.47}, {"nearest_O_Å": 2.687, "its_metals": "Zn at 1.71 Å (3 O), Zn at 1.81 Å (3 O)", "other_H_Å": 4.834, "Bader_charge_e": -0.48}], "atoms_within_3.5_Å_of_the_moving_H_xyz": "H 0.00 0.00 0.00; Zn -0.99 0.87 1.09; Ga 1.34 -0.93 1.40; O 0.65 0.70 2.21; O -0.23 -1.94 1.78; O 1.98 1.03 -1.46; O -2.07 -1.73 -0.77; O -2.38 1.44 -0.41; Ga -1.50 1.75 -2.03; Ga -1.32 -2.73 0.55; Ga 1.69 -0.37 -2.56; O 0.53 -1.82 -2.45; O 2.00 -2.47 0.15; Ga -1.28 -1.64 -2.42; O 3.06 -0.30 0.89; O -1.27 0.20 -2.95; O -2.54 0.40 2.22; Zn -3.38 -0.32 -0.56; O -0.25 3.00 -1.77", "imaginary_wavenumber_cm⁻¹": 94}, "end": {"hydrogen_is": "two H on metals", "hydrogen": [{"nearest_O_Å": 2.471, "its_metals": "Ga at 1.58 Å (4 O)", "other_H_Å": 4.907, "Bader_charge_e": -0.44}, {"nearest_O_Å": 2.675, "its_metals": "Zn at 1.71 Å (3 O), Zn at 1.80 Å (3 O)", "other_H_Å": 4.907, "Bader_charge_e": -0.48}]}, "end_over_the_start_eV": {"r²SCAN": 0.12, "HSE06": 0.15, "DD-PBE0": 0.17, "HISS": 0.21}, "barrier_eV": {"r²SCAN": 0.5, "HSE06": 0.52, "DD-PBE0": 0.53, "HISS": 0.58, "HSE06, relaxed": 0.52}, "barrier's_range_across_methods": {"eV": 0.09, "percent_of_their_mean": 16}, "zero-point_change_eV": -0.07, "other_saddles_that_slow_it": [{"over_r²SCAN's_highest_eV": {"r²SCAN": -0.02, "HSE06": -0.05, "DD-PBE0": -0.05, "HISS": -0.01}, "imaginary_wavenumber_cm⁻¹": 157, "zero-point_change_eV": -0.07, "prefactor_THz": {"100 °C": 45.0, "250 °C": 30.0, "400 °C": 25.0}}], "rates": {"100 °C": {"prefactor_THz": 430.0, "log10_of_the_rate_per_second": {"r²SCAN": 7.2, "HSE06": 7.2, "DD-PBE0": 7.0, "HISS": 5.8, "HSE06, relaxed": 7.2}, "range_in_decades": 1.4, "H's_rate_over_D's": 1.5}, "250 °C": {"prefactor_THz": 300.0, "log10_of_the_rate_per_second": {"r²SCAN": 8.8, "HSE06": 8.9, "DD-PBE0": 8.8, "HISS": 7.9, "HSE06, relaxed": 8.9}, "range_in_decades": 1.0, "H's_rate_over_D's": 1.3}, "400 °C": {"prefactor_THz": 260.0, "log10_of_the_rate_per_second": {"r²SCAN": 9.8, "HSE06": 9.8, "DD-PBE0": 9.7, "HISS": 9.0, "HSE06, relaxed": 9.8}, "range_in_decades": 0.8, "H's_rate_over_D's": 1.2}}, "notes": ["At the end, relaxing in HSE06 led to another structure, with a move of 0.6 Å, so that has no value.", "Its rates, and H's over D's (in r²SCAN), count the other saddle given too, while the barrier and the prefactor beside them are those of r²SCAN's highest alone. A height over it is from single points at both saddles, as the search left them, with spin tested only at a narrow gap. Relaxed HSE06 takes HSE06's."]}, {"hop": "from two H on metals to one H on metal and a hydroxyl", "saddles_on_the_way": 3, "H_moves_Å": [2.89, 0.46], "film's_change": {"furthest_move": "O by 1.49 Å", "move_over_0.5_Å": "3 O, 3 Zn and 1 Ga", "bonds_broken": "3 Ga–O and 2 Zn–O", "bonds_made": "1 In–O, 1 Ga–O and 2 Zn–O"}, "saddle": {"its_unstable_mode_moves_most": "H", "hydrogen": [{"nearest_O_Å": 1.243, "next_O_Å": 2.78, "between_those_O_Å": 2.97, "nearest_O's_metals": "Ga at 1.88 Å (4 O), Zn at 2.01 Å (4 O), Zn at 2.15 Å (4 O)", "other_H_Å": 4.303, "Bader_charge_e": 0.14}, {"nearest_O_Å": 2.721, "its_metals": "Zn at 1.67 Å (3 O), Ga at 1.71 Å (4 O)", "other_H_Å": 4.303, "Bader_charge_e": -0.47}], "atoms_within_3.5_Å_of_the_moving_H_xyz": "H 0.00 0.00 0.00; O 0.00 -1.23 -0.21; Zn 0.51 1.73 -0.31; Ga 0.27 -0.56 -1.94; Zn 0.88 -0.91 1.72; Ga -2.34 0.96 -0.96; O -1.41 0.20 -2.39; O 1.74 0.87 2.01; O -1.54 2.36 -0.04; O -2.80 0.08 0.64; Zn -1.44 -2.59 -0.48; O 1.61 0.48 -2.56; O -0.69 -1.79 2.46; Zn -2.23 1.76 1.93", "imaginary_wavenumber_cm⁻¹": 1220}, "end": {"hydrogen_is": "one H on metal and a hydroxyl", "hydrogen": [{"nearest_O_Å": 0.981, "next_O_Å": 1.96, "between_those_O_Å": 2.91, "nearest_O's_metals": "Ga at 2.00 Å (4 O), Zn at 2.02 Å (4 O), Zn at 2.20 Å (4 O)", "other_H_Å": 5.564, "Bader_charge_e": 0.58}, {"nearest_O_Å": 2.735, "its_metals": "Zn at 1.68 Å (3 O), Ga at 1.69 Å (4 O)", "other_H_Å": 5.564, "Bader_charge_e": -0.47}], "trapped_electrons": {"of_the_highest_filled_level": "Zn with 2 O has 25% (and gains 0.69 e), Ga with 4 O has 11% (and gains 0.35 e)", "closest_of_those_metals": "Zn–Ga at 2.46 Å, against 3.09 in the perfect film"}}, "end_over_the_start_eV": {"r²SCAN": 0.43, "HSE06": 0.48, "DD-PBE0": 0.55, "HISS": 0.7, "HSE06, relaxed": 0.48}, "barrier_eV": {"r²SCAN": 1.03, "HSE06": 1.12, "DD-PBE0": 1.2, "HISS": 1.36, "HSE06, relaxed": 1.13}, "barrier's_range_across_methods": {"eV": 0.33, "percent_of_their_mean": 28}, "zero-point_change_eV": -0.11, "rates": {"100 °C": {"prefactor_THz": 14000.0, "log10_of_the_rate_per_second": {"r²SCAN": 2.2, "HSE06": 1.0, "DD-PBE0": -0.1, "HISS": -2.2, "HSE06, relaxed": 0.9}, "range_in_decades": 4.4, "H's_rate_over_D's": 3.5}, "250 °C": {"prefactor_THz": 4700.0, "log10_of_the_rate_per_second": {"r²SCAN": 5.7, "HSE06": 4.8, "DD-PBE0": 4.1, "HISS": 2.6, "HSE06, relaxed": 4.8}, "range_in_decades": 3.2, "H's_rate_over_D's": 2.1}, "400 °C": {"prefactor_THz": 3100.0, "log10_of_the_rate_per_second": {"r²SCAN": 7.8, "HSE06": 7.1, "DD-PBE0": 6.5, "HISS": 5.3, "HSE06, relaxed": 7.1}, "range_in_decades": 2.4, "H's_rate_over_D's": 1.8}}, "notes": ["Its prefactor is unusually large, as the modes are much softer at the saddle. The harmonic rate may be too high, or another of its saddles may limit it."]}, {"hop": "from two H on metals to H₂", "saddles_on_the_way": 3, "H_moves_Å": [1.42, 2.52], "film's_change": {"furthest_move": "O by 1.35 Å", "move_over_0.5_Å": "4 O, 2 Ga and 2 Zn", "bonds_broken": "4 Ga–O and 1 Zn–O", "bonds_made": "1 Ga–O and 2 Zn–O"}, "saddle": {"its_unstable_mode_moves_most": "H", "hydrogen": [{"nearest_O_Å": 2.372, "its_metals": "Zn at 1.67 Å (3 O)", "other_H_Å": 0.986, "Bader_charge_e": -0.24}, {"nearest_O_Å": 2.583, "its_metals": "Zn at 1.89 Å (3 O), Ga at 2.02 Å (4 O)", "other_H_Å": 0.986, "Bader_charge_e": -0.07}], "atoms_within_3.5_Å_of_the_moving_H_xyz": "H 0.00 0.00 0.00; H -0.81 -0.56 0.07; Zn 0.28 1.64 -0.91; Ga 1.88 0.32 0.67; Zn -2.23 0.20 0.53; O 1.53 -1.39 1.55; O -1.74 1.89 -0.50; O -1.34 -1.18 -2.15; O -1.44 -0.61 2.45; Zn 0.30 -2.01 -2.14; O 1.31 0.91 2.52; Ga 0.48 -0.77 2.91; O 0.32 1.16 -2.83; O 2.98 -1.15 -0.46; O 0.68 -3.28 -0.70; Ga 2.10 -2.69 0.36", "imaginary_wavenumber_cm⁻¹": 457}, "end": {"hydrogen_is": "H₂", "hydrogen": [{"nearest_O_Å": 2.049, "other_H_Å": 0.741, "Bader_charge_e": 0.02}, {"nearest_O_Å": 2.19, "other_H_Å": 0.741, "Bader_charge_e": -0.04}], "trapped_electrons": {"of_the_highest_filled_level": "Ga with 3 O has 23% (and gains 0.80 e), Zn with 3 O has 20% (and gains 0.42 e)", "closest_of_those_metals": "Ga–Zn at 2.41 Å, against 3.36 in the perfect film"}}, "end_over_the_start_eV": {"r²SCAN": 0.98, "HSE06": 1.07, "DD-PBE0": 1.12, "HISS": 1.19, "HSE06, relaxed": 1.07}, "barrier_eV": {"r²SCAN": 1.36, "HSE06": 1.51, "DD-PBE0": 1.6, "HISS": 1.71, "HSE06, relaxed": 1.51}, "barrier's_range_across_methods": {"eV": 0.35, "percent_of_their_mean": 23}, "zero-point_change_eV": -0.12, "rates": {"100 °C": {"prefactor_THz": 3900.0, "log10_of_the_rate_per_second": {"r²SCAN": -2.8, "HSE06": -4.8, "DD-PBE0": -6.0, "HISS": -7.5, "HSE06, relaxed": -4.8}, "range_in_decades": 4.7, "H's_rate_over_D's": 1.6}, "250 °C": {"prefactor_THz": 2400.0, "log10_of_the_rate_per_second": {"r²SCAN": 2.3, "HSE06": 0.8, "DD-PBE0": 0.0, "HISS": -1.1, "HSE06, relaxed": 0.8}, "range_in_decades": 3.3, "H's_rate_over_D's": 1.4}, "400 °C": {"prefactor_THz": 1900.0, "log10_of_the_rate_per_second": {"r²SCAN": 5.1, "HSE06": 4.0, "DD-PBE0": 3.3, "HISS": 2.5, "HSE06, relaxed": 4.0}, "range_in_decades": 2.6, "H's_rate_over_D's": 1.3}}, "notes": ["Its prefactor is unusually large, as the modes are much softer at the saddle. The harmonic rate may be too high, or another of its saddles may limit it."]}]}], "note_on_the_runs": "A run of rough relaxations has up to four, with the time of all and the steps of the longest.", "run_times": ["rough r²SCAN relaxations of a search, in our DFT code, 16 runs (169 atoms): 330 to 775 s each on 8 vCPUs (AMD EPYC).", "rough r²SCAN bands, with their saddles and descents, in our DFT code, 36 runs (169 atoms): 120 to 2,319 s each on 8 vCPUs (AMD EPYC, Intel Xeon).", "r²SCAN saddle search and single point, in our DFT code, 3 runs (169 atoms): 314 to 371 s each on 8 vCPUs (AMD EPYC).", "single points in HSE06, DD-PBE0, HISS, with the search for lower states, in our DFT code, 6 runs (169 atoms): 42 to 100 s each on one H200.", "HSE06 saddle search and single point, in our DFT code, 3 runs (169 atoms): 25 to 41 s each on one H200.", "r²SCAN relaxation and single point, in our DFT code, 3 runs (169 atoms): 215 to 277 s each on 8 vCPUs (AMD EPYC).", "HSE06 relaxation and single point, in our DFT code, 3 runs (169 atoms): 21 to 28 s each on one H200.", "the whole cell's rough r²SCAN force constants, by finite differences, in our DFT code, 4 runs (169 atoms): 165 to 219 s each on one H200.", "the whole cell's rough r²SCAN force constants, by finite differences, in our DFT code (169 atoms): 174 s on one H100.", "single points in r²SCAN, HSE06, DD-PBE0, HISS, with the search for lower states, in our DFT code, 2 runs (169 atoms): 42 to 53 s each on one H100."]}